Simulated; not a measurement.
{"material": "I4/mmm MoSi₂(001) on F-43m GaP(110)", "family": "metals on semiconductors and insulators", "design": {"substrate": "GaP", "film": "MoSi2", "fit": 1}, "method": "One abrupt interface between two stoichiometric slabs in vacuum, at 0 K, with the film strained to the substrate. Indices are on the axes of each space group's standard setting. Each crystal was relaxed beforehand in r²SCAN+rVV10 in VASP. The learned potential PET-MAD ranked its faces and endings, and with D3 chose the arrangement, and but for magnetic metals and some other magnets set the film's thinning and inner displacements and each slab's far face, which DFT holds as they are. r²SCAN+rVV10 in our DFT code (PAW, 480 eV, dipole correction) relaxed up to 6 Å on each side of the interface, and the same atoms of each slab alone, for up to three pairs of endings. The values are those of the pair with the highest work of separation less the cost of its two cuts, which is the potential's less what the bare slabs gain in DFT. Band edges are those of the unstrained bulk crystals in HSE06, plus any spin–orbit shift from r²SCAN in VASP, lined up by the atoms' potentials in each slab's middle, and followed to the interface along any field there.", "check_against_measurements": {"summary": "The barriers were compared with published measurements on 249 pairs, whatever face was measured and with a pair's two barriers related by its measured gap, and were 0.45 eV off for electrons and 0.53 for holes (root mean square), with the largest misses on wide gaps. Their differences between two substrates under one metal beat predicting none, though for electrons only narrowly without the gaps of over 5 eV, but those between two metals on one substrate didn't: they were 0.44 eV off against 0.38, though 70% of those measured at 0.2 eV or more had the right sign. The works were compared with those of 62 pairs, mostly from liquid drops on ceramics or glass and then raised by 28% (the median by which the solid metals' calculated surface energies exceed their liquids' measured surface tensions), and were 0.76 J/m² too high on average, most of all on nitrides, SiC and diamond, and their differences were worse than predicting none (1.04 against 0.54 J/m²). The dipole is unchecked. Where two metals' barriers were calculated to differ by 0.65 eV or more, the measured difference was typically a third of that, so a ranking of metals is the calculation's, and may not hold in real contacts. The 25 electron barriers that were calculated at 0.6 eV or less, with 1.5 eV or more for holes, were 0.5 eV too low on average. About a fifth of the library was added after this comparison: most of its magnets, ordered alloys and semimetals, every crystal of over 24 atoms, and those with Pr, Nd or a noble gas. Eleven electron barriers with those metals, seven of them Cr's, were then 0.77 eV off, or 0.43 without Cr on BN, which was 2.2 eV too low. Three more were stopped unfinished.", "properties": {"electron barrier": {"bar": "missed, with an error in a change of substrate of 0.63 eV, against a bar of 0.40 and 1.31 for predicting no change", "least_change_taken_as_resolved": "0.65 eV"}, "hole barrier": {"bar": "missed, with an error in a change of substrate of 0.80 eV, against a bar of 0.40 and 1.71 for predicting no change", "least_change_taken_as_resolved": "0.8 eV"}}, "failed": {"a barrier's change between two metals on one substrate": "an error of 0.44 eV, against a bar of 0.40 and 0.38 for predicting no change", "work of separation": "an error in a change of 1.04 J/m², against a bar of 0.45 and 0.54 for predicting no change"}}, "known_limit": "Against measurements of liquid metals on crystals with a gap, this method's works of separation did worse than predicting no change. They are those of ideal, clean faces, and can be many times the measured ones, above all on diamond, SiC and nitrides. Our DFT code often warns that a k-mesh, which is shifted off Γ, lacks the crystal's symmetry. For 107 bulk crystals with that warning, the HSE06 gaps were within 0.1 eV of VASP's. Its effect on the slabs is untested.", "warnings": ["Nothing tests how far the two crystals would react in time, or whether this interface could be grown. Other faces, endings or oxygen contents can give very different values."], "substrate": {"formula": "GaP", "space_group": "F-43m", "lattice_lengths_A": [5.434, 5.434, 5.434], "face": "(110)", "cells_in_the_ending": 1, "outer_planes_before_relaxing": "GaP, GaP at 1.9 Å", "on_the_relaxed_bare_face": "each element's outermost atom lies at a depth of 0.0 Å for P and 0.6 Å for Ga", "hse06_gap_eV": 2.21, "r2scan_rvv10_gap_without_spin_orbit_coupling_eV": 1.79, "spin_orbit_coupling_included": true, "bare_ionisation_energy_eV": 5.75, "bare_electron_affinity_eV": 3.53}, "film": {"formula": "MoSi2", "space_group": "I4/mmm", "lattice_lengths_A": [3.198, 3.198, 7.817], "face": "(001)", "cells_in_the_ending": 1, "outer_planes_before_relaxing": "Si, Mo at 1.3 Å, Si at 2.6 Å", "on_the_relaxed_bare_face": "each element's outermost atom lies at a depth of 0.0 Å for Si and 1.2 Å for Mo", "note": "The lattice lengths are the unstrained crystal's, and the bare levels the strained film's.", "bare_work_function_eV": 4.61}, "fit": "6 cells of MoSi₂(001) on 3 of GaP(110), with [100] along [1-1-2], in 62.6 Å² and 114 atoms; the film is strained by +4.1% and −1.9% in the plane and +0.1% along its normal", "values": {"electron_barrier_eV": 1.36, "hole_barrier_eV": 0.85, "work_of_separation_J_per_m2": 1.68, "shortest_distance_across_A": 2.28, "interface_dipole_eV": -0.29}, "standard_errors": {}, "definitions": {"electron_barrier_eV": "The substrate's conduction edge less the Fermi level.", "hole_barrier_eV": "The Fermi level less the substrate's valence edge.", "work_of_separation_J_per_m2": "The energy to part the interface into two relaxed slabs, with the film still strained.", "shortest_distance_across_A": "The shortest distance between an atom of the substrate and one of the film.", "interface_dipole_eV": "How far joining raises the film's levels against the substrate's, from where a common vacuum level puts them."}, "search": ["the learned potential PET-MAD, with D3's dispersion, relaxed 32 placings, and has a work of separation of 1.57 J/m² for this one", "GaP ends, before relaxing and in one cell of its face, in GaP, GaP at 1.9 Å", "MoSi₂ ends, before relaxing and in one cell of its face, in Si, Mo at 1.3 Å, Si at 2.6 Å"], "other_endings": [], "bonding": "shortest distance across 2.28 Å (Si–P, the film's atom first); contacts within 1.17 times their covalent radii and 0.7 Å of both atoms' shortest: Si–P 4.8 per nm² at 2.28–2.37 Å, Si–Ga 4.8 per nm² at 2.38–2.52 Å", "structure": {"cell_A": [[3.843, 5.434, 0.0], [-7.685, 5.434, 0.0], [0.0, 0.0, 43.2]], "symbols": "Ga P Ga P Ga P Ga P Ga P Ga P Ga P Ga P Ga P Ga P Ga P Ga P Ga P Ga P Ga P Ga P Ga P Ga P Ga P Ga P Ga P Ga P Ga P Ga P Ga P Ga P Ga P Ga P Ga P Ga P Si Mo Si Si Mo Si Si Mo Si Si Mo Si Si Mo Si Si Mo Si Si Mo Si Si Mo Si Si Mo Si Si Mo Si Si Mo Si Si Mo Si Si Mo Si Si Mo Si Si Mo Si Si Mo Si Si Mo Si Si Mo Si", "substrate_atoms": 60, "positions_from_the_learned_potential_A": [[-1.93, 7.77, 7.27], [-3.85, 6.64, 6.67], [-3.84, 5.44, 8.72], [-5.77, 4.08, 8.8], [-1.92, 8.14, 10.73], [-3.84, 6.77, 10.7], [-3.84, 5.43, 12.63], [-1.92, 9.51, 12.63], [-1.92, 8.15, 14.55], [-3.84, 6.79, 14.55], [-3.84, 5.43, 16.47], [-1.92, 9.51, 16.47], [-1.92, 8.15, 18.4], [-3.84, 6.79, 18.4], [-3.81, 5.47, 20.32], [-5.72, 4.11, 20.32], [-1.83, 8.25, 22.29], [-3.75, 6.92, 22.17], [-3.64, 5.71, 24.14], [-5.62, 4.4, 24.11], [-5.77, 7.77, 7.27], [-0.01, 1.2, 6.67], [-0.0, 0.0, 8.72], [1.92, 4.08, 8.8], [-5.76, 8.14, 10.73], [-0.0, 1.34, 10.7], [0.0, 0.0, 12.63], [1.92, 4.08, 12.63], [1.92, 2.72, 14.55], [0.0, 1.36, 14.55], [0.0, 0.0, 16.47], [1.92, 4.08, 16.47], [1.92, 2.72, 18.4], [0.0, 1.36, 18.4], [-3.83, 10.85, 20.3], [1.91, 4.08, 20.32], [-5.76, 8.12, 22.21], [-0.02, 1.38, 22.16], [-0.02, 0.09, 24.09], [1.94, 4.05, 24.12], [-1.93, 2.34, 7.27], [-0.01, 6.64, 6.67], [-0.0, 5.44, 8.72], [-1.92, 4.08, 8.8], [-1.92, 2.7, 10.73], [-0.0, 6.77, 10.7], [0.0, 5.43, 12.63], [-1.92, 4.08, 12.63], [-1.92, 2.72, 14.55], [0.0, 6.79, 14.55], [0.0, 5.43, 16.47], [-1.92, 4.08, 16.47], [-1.92, 2.72, 18.4], [-0.0, 6.79, 18.4], [-0.04, 5.4, 20.3], [-1.96, 4.03, 20.32], [-2.02, 2.59, 22.18], [-0.09, 6.66, 22.28], [-0.15, 5.14, 24.09], [-2.15, 3.81, 24.13], [-0.65, 5.36, 36.53], [-2.89, 4.9, 35.3], [-0.65, 5.36, 34.05], [1.59, 5.81, 32.75], [-0.65, 5.36, 31.48], [-2.89, 4.91, 30.19], [-0.65, 5.36, 28.91], [-2.91, 4.9, 27.66], [-0.64, 5.4, 26.42], [1.91, 3.54, 36.53], [-0.33, 3.09, 35.3], [1.91, 3.55, 34.05], [-3.53, 9.44, 32.75], [1.91, 3.55, 31.48], [-0.33, 3.09, 30.19], [1.91, 3.55, 28.9], [-0.31, 3.11, 27.66], [1.91, 3.51, 26.35], [-3.21, 7.17, 36.53], [-5.46, 6.71, 35.3], [-3.21, 7.17, 34.05], [-0.97, 7.62, 32.75], [-3.21, 7.17, 31.48], [-5.45, 6.72, 30.18], [-3.21, 7.17, 28.87], [-5.47, 6.7, 27.63], [-3.23, 7.09, 26.26], [-2.57, 2.64, 36.53], [-0.97, 7.62, 35.3], [-2.57, 2.64, 34.05], [-0.33, 3.1, 32.75], [-2.57, 2.64, 31.48], [-0.97, 7.63, 30.18], [-2.57, 2.65, 28.89], [-0.96, 7.63, 27.62], [-2.48, 2.77, 26.28], [-0.01, 0.83, 36.53], [1.59, 5.81, 35.3], [-0.01, 0.83, 34.05], [-5.45, 6.72, 32.75], [-0.01, 0.83, 31.48], [1.6, 5.82, 30.18], [-0.01, 0.83, 28.88], [1.61, 5.84, 27.64], [0.0, 0.88, 26.34], [-5.13, 4.45, 36.53], [-3.53, 9.43, 35.3], [-5.13, 4.45, 34.05], [-2.89, 4.91, 32.75], [-5.13, 4.45, 31.48], [-3.54, 9.43, 30.19], [-5.14, 4.45, 28.9], [-3.56, 9.4, 27.66], [-5.22, 4.36, 26.36]], "relaxed_positions_A": [[-1.93, 7.77, 7.27], [-3.85, 6.64, 6.67], [-3.84, 5.44, 8.72], [-5.77, 4.08, 8.8], [-1.92, 8.14, 10.73], [-3.84, 6.77, 10.7], [-3.84, 5.43, 12.63], [-1.92, 9.51, 12.63], [-1.92, 8.15, 14.55], [-3.84, 6.79, 14.55], [-3.84, 5.43, 16.47], [-1.92, 9.51, 16.47], [-1.92, 8.15, 18.4], [-3.84, 6.79, 18.4], [-3.81, 5.47, 20.31], [-5.73, 4.11, 20.33], [-1.82, 8.26, 22.3], [-3.75, 6.93, 22.16], [-3.61, 5.76, 24.16], [-5.61, 4.41, 24.15], [-5.77, 7.77, 7.27], [-0.01, 1.2, 6.67], [-0.0, 0.0, 8.72], [1.92, 4.08, 8.8], [-5.76, 8.14, 10.73], [-0.0, 1.34, 10.7], [0.0, 0.0, 12.63], [1.92, 4.08, 12.63], [1.92, 2.72, 14.55], [0.0, 1.36, 14.55], [0.0, 0.0, 16.47], [1.92, 4.08, 16.47], [1.92, 2.72, 18.4], [0.0, 1.36, 18.4], [-3.84, 10.86, 20.3], [1.91, 4.08, 20.32], [-5.76, 8.13, 22.23], [-0.02, 1.38, 22.18], [-0.02, 0.11, 24.12], [1.94, 4.05, 24.15], [-1.93, 2.34, 7.27], [-0.01, 6.64, 6.67], [-0.0, 5.44, 8.72], [-1.92, 4.08, 8.8], [-1.92, 2.7, 10.73], [-0.0, 6.77, 10.7], [0.0, 5.43, 12.63], [-1.92, 4.08, 12.63], [-1.92, 2.72, 14.55], [0.0, 6.79, 14.55], [0.0, 5.43, 16.47], [-1.92, 4.08, 16.47], [-1.92, 2.72, 18.4], [0.0, 6.79, 18.4], [-0.05, 5.39, 20.31], [-1.96, 4.03, 20.32], [-2.03, 2.58, 22.19], [-0.1, 6.66, 22.28], [-0.16, 5.16, 24.12], [-2.16, 3.8, 24.15], [-0.64, 5.36, 36.58], [-2.88, 4.91, 35.35], [-0.64, 5.36, 34.1], [1.6, 5.82, 32.8], [-0.64, 5.36, 31.53], [-2.89, 4.91, 30.24], [-0.65, 5.36, 28.93], [-2.89, 4.91, 27.7], [-0.64, 5.42, 26.44], [1.92, 3.55, 36.58], [-0.32, 3.1, 35.35], [1.92, 3.55, 34.1], [-3.52, 9.44, 32.8], [1.92, 3.55, 31.53], [-0.32, 3.09, 30.24], [1.92, 3.56, 28.92], [-0.3, 3.11, 27.68], [1.91, 3.52, 26.37], [-3.2, 7.17, 36.58], [-5.45, 6.72, 35.35], [-3.2, 7.17, 34.1], [-0.96, 7.63, 32.8], [-3.2, 7.18, 31.53], [-5.44, 6.73, 30.23], [-3.2, 7.18, 28.89], [-5.45, 6.7, 27.66], [-3.21, 7.07, 26.27], [-2.56, 2.64, 36.58], [-0.96, 7.62, 35.35], [-2.56, 2.64, 34.1], [-0.32, 3.1, 32.8], [-2.56, 2.65, 31.53], [-0.96, 7.63, 30.23], [-2.55, 2.66, 28.91], [-0.95, 7.64, 27.64], [-2.44, 2.8, 26.28], [0.0, 0.83, 36.58], [1.6, 5.81, 35.35], [-0.0, 0.83, 34.1], [-5.44, 6.72, 32.8], [-0.0, 0.84, 31.53], [1.61, 5.82, 30.23], [0.0, 0.82, 28.9], [1.61, 5.86, 27.67], [-0.01, 0.9, 26.37], [-5.12, 4.45, 36.58], [-3.53, 9.44, 35.35], [-5.12, 4.46, 34.1], [-2.88, 4.91, 32.8], [-5.12, 4.46, 31.53], [-3.53, 9.43, 30.23], [-5.13, 4.46, 28.93], [-3.55, 9.4, 27.67], [-5.22, 4.38, 26.4]], "largest_force_eV_per_A": 0.029}, "run_times": ["structure search with the learned potential PET-MAD and D3 (114 atoms): 147 s on 16 vCPUs (Intel Xeon).", "r²SCAN+rVV10 potentials and edges of a bulk crystal in our DFT code (2 atoms): 3 s on 16 vCPUs (AMD EPYC).", "HSE06 band edges of a bulk crystal in our DFT code (2 atoms): 8 s on 16 vCPUs (Intel Xeon).", "r²SCAN+rVV10 relaxation of a slab in our DFT code, 3 runs (54 to 114 atoms): 28 to 395 s each on 16 vCPUs (AMD EPYC, Intel Xeon).", "r²SCAN+rVV10 single point of a slab in our DFT code, 3 runs (54 to 114 atoms): 34 to 317 s each on 16 vCPUs (AMD EPYC, Intel Xeon)."]}